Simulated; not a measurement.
{"material": "Pca2₁ PtGeSe(010) on Pnnm RuAs₂(101)", "family": "junctions of semiconductors and insulators", "design": {"substrate": "RuAs2", "film": "PtGeSe", "fit": 1}, "method": "One abrupt interface between two stoichiometric slabs in vacuum, at 0 K, with the film strained to the substrate. Indices are on the axes of each space group's standard setting. Each crystal was relaxed beforehand in r²SCAN+rVV10 in VASP. The learned potential PET-MAD ranked its faces and endings, and with D3 chose the arrangement, and but for magnetic metals and some other magnets set the film's thinning and inner displacements and each slab's far face, which DFT holds as they are. r²SCAN+rVV10 in our DFT code (PAW, 480 eV, dipole correction) relaxed up to 6 Å on each side of the interface, and the same atoms of each slab alone, for up to three pairs of endings. The values are those of the pair with the highest work of separation less the cost of its two cuts, which is the potential's less what the bare slabs gain in DFT. Band edges are those of the unstrained bulk crystals in HSE06, plus any spin–orbit shift from r²SCAN in VASP, lined up by the atoms' potentials in each slab's middle, and followed to the interface along any field there.", "check_against_measurements": {"summary": "The valence offsets were compared with published measurements on 103 pairs, whatever face was measured, and the conduction offsets on 40, many of them derived from measured gaps. They were 0.91 and 0.93 eV off (root mean square). Half of the valence offsets were within 0.38 eV, but 19 missed by over 1 eV, and the worst by 3.9 eV. Sorted afterwards, those with a face that is said to be made neutral by a partly filled plane, or with a warning of a field, did no better than predicting no change, and those with a gap of over 6 eV were about 1.2 eV off. The work and the dipole are unchecked. About a fifth of the library was added after this comparison: most of its magnets, ordered alloys and semimetals, every crystal of over 24 atoms, and those with Pr, Nd or a noble gas.", "properties": {"valence offset": {"bar": "missed, with a mean error in a change of 0.92 eV, against a bar of 0.35 and 1.76 for predicting no change", "least_change_taken_as_resolved": "0.95 eV"}, "conduction offset": {"bar": "missed, with a mean error in a change of 0.70 eV, against a bar of 0.35 and 1.42 for predicting no change", "least_change_taken_as_resolved": "0.95 eV"}}}, "warnings": ["Nothing tests how far the two crystals would react in time, or whether this interface could be grown. Other faces, endings or oxygen contents can give very different values."], "caution": "Some of these results are doubtful; see the notes after them.", "substrate": {"formula": "RuAs2", "space_group": "Pnnm", "lattice_lengths_A": [5.427, 6.193, 2.992], "face": "(101)", "cells_in_the_ending": 1, "outer_planes_before_relaxing": "As₂, Ru₂ at 0.4 Å, As₂ at 0.9 Å, As₂ at 2.6 Å", "on_the_relaxed_bare_face": "each element's outermost atom lies at a depth of 0.0 Å for As and 0.4 Å for Ru", "hse06_gap_eV": 1.0, "r2scan_rvv10_gap_without_spin_orbit_coupling_eV": 0.62, "spin_orbit_coupling_included": true, "bare_ionisation_energy_eV": 5.31, "bare_electron_affinity_eV": 4.32}, "film": {"formula": "PtGeSe", "space_group": "Pca2_1", "lattice_lengths_A": [6.037, 6.093, 6.01], "face": "(010)", "cells_in_the_ending": 1, "outer_planes_before_relaxing": "Se₂, Pt₂ at 0.8 Å, Ge₂ at 1.5 Å, Ge₂ at 3.0 Å", "on_the_relaxed_bare_face": "each element's outermost atom lies at a depth of 0.0 Å for Se, 0.8 Å for Pt and 1.3 Å for Ge", "note": "The lattice lengths are the unstrained crystal's, and the bare levels the strained film's.", "hse06_gap_eV": 0.9, "r2scan_rvv10_gap_without_spin_orbit_coupling_eV": 0.67, "spin_orbit_coupling_included": true, "bare_ionisation_energy_eV": 5.84, "bare_electron_affinity_eV": 4.94}, "fit": "1 cell of PtGeSe(010) on 1 of RuAs₂(101), with [100] along [010], in 38.4 Å² and 102 atoms; the film is strained by +3.0% and +2.6% in the plane and −1.5% along its normal", "values": {"valence_offset_eV": -0.12, "conduction_offset_eV": -0.22, "work_of_separation_J_per_m2": 2.1, "shortest_distance_across_A": 2.46, "interface_dipole_eV": 0.41, "alignment": "between types I and II, as the two valence edges are nearly level"}, "standard_errors": {}, "definitions": {"valence_offset_eV": "The film's valence edge less the substrate's.", "conduction_offset_eV": "The film's conduction edge less the substrate's.", "work_of_separation_J_per_m2": "The energy to part the interface into two relaxed slabs, with the film still strained.", "shortest_distance_across_A": "The shortest distance between an atom of the substrate and one of the film.", "interface_dipole_eV": "How far joining raises the film's levels against the substrate's, from where a common vacuum level puts them."}, "search": ["the learned potential PET-MAD, with D3's dispersion, relaxed 30 placings, and has a work of separation of 2.34 J/m² for this one", "RuAs₂ ends, before relaxing and in one cell of its face, in As₂, Ru₂ at 0.4 Å, As₂ at 0.9 Å, As₂ at 2.6 Å", "PtGeSe ends, before relaxing and in one cell of its face, in Se₂, Pt₂ at 0.8 Å, Ge₂ at 1.5 Å, Ge₂ at 3.0 Å"], "other_endings": [], "bonding": "shortest distance across 2.46 Å (Se–Ru, the film's atom first); contacts within 1.17 times their covalent radii and 0.7 Å of both atoms' shortest: Se–Ru 5.2 per nm² at 2.46 Å, Pt–As 5.2 per nm² at 2.56 Å", "structure": {"cell_A": [[6.193, 0.0, 0.0], [0.0, 6.197, 0.0], [0.0, 0.0, 60.48]], "symbols": "As As Ru Ru As As As As Ru Ru As As As As Ru Ru As As As As Ru Ru As As As As Ru Ru As As As As Ru Ru As As As As Ru Ru As As As As Ru Ru As As As As Ru Ru As As Se Se Pt Pt Ge Ge Ge Ge Pt Pt Se Se Se Se Pt Pt Ge Ge Ge Ge Pt Pt Se Se Se Se Pt Pt Ge Ge Ge Ge Pt Pt Se Se Se Se Pt Pt Ge Ge Ge Ge Pt Pt Se Se", "substrate_atoms": 54, "positions_from_the_learned_potential_A": [[2.25, 4.58, 7.32], [0.85, 1.48, 7.32], [0.07, 5.45, 7.79], [3.03, 2.35, 7.79], [3.94, 0.09, 7.9], [5.35, 3.19, 7.9], [2.27, 3.12, 9.89], [0.83, 0.02, 9.89], [6.18, 3.92, 10.31], [3.11, 0.82, 10.31], [3.94, 4.77, 10.72], [5.35, 1.67, 10.72], [2.27, 1.66, 12.46], [0.83, 4.76, 12.46], [0.0, 2.47, 12.91], [3.1, 5.57, 12.91], [3.92, 3.28, 13.36], [5.37, 0.18, 13.36], [2.27, 0.21, 15.08], [0.83, 3.31, 15.08], [0.0, 1.02, 15.53], [3.1, 4.12, 15.53], [3.92, 1.83, 15.98], [5.37, 4.93, 15.98], [2.27, 4.97, 17.7], [0.83, 1.87, 17.7], [0.0, 5.78, 18.15], [3.1, 2.68, 18.15], [3.92, 0.39, 18.6], [5.37, 3.49, 18.6], [2.27, 3.52, 20.32], [0.83, 0.42, 20.32], [0.0, 4.33, 20.77], [3.1, 1.23, 20.77], [3.92, 5.14, 21.22], [5.37, 2.04, 21.22], [2.27, 2.08, 22.94], [0.83, 5.18, 22.94], [0.0, 2.89, 23.39], [3.1, 5.99, 23.39], [3.92, 3.7, 23.84], [5.37, 0.6, 23.84], [2.27, 0.63, 25.56], [0.83, 3.73, 25.56], [6.19, 1.45, 25.99], [3.1, 4.55, 25.99], [3.93, 2.26, 26.48], [5.36, 5.35, 26.48], [2.29, 5.37, 28.19], [0.81, 2.27, 28.19], [0.02, 0.02, 28.55], [3.08, 3.12, 28.55], [3.93, 0.78, 29.17], [5.36, 3.88, 29.17], [3.85, 0.21, 53.16], [5.44, 3.31, 53.16], [3.1, 4.09, 52.35], [6.19, 0.99, 52.36], [2.36, 1.73, 51.87], [0.73, 4.83, 51.87], [3.86, 4.9, 50.19], [5.43, 1.8, 50.19], [3.14, 1.01, 49.58], [6.15, 4.11, 49.58], [2.35, 3.39, 48.87], [0.74, 0.3, 48.88], [3.82, 0.28, 47.18], [5.46, 3.38, 47.19], [3.04, 4.07, 46.46], [0.06, 0.98, 46.46], [2.36, 1.74, 45.79], [0.73, 4.84, 45.79], [3.83, 4.84, 44.24], [5.46, 1.74, 44.25], [3.16, 0.97, 43.57], [6.13, 4.08, 43.57], [2.37, 3.37, 42.85], [0.72, 0.28, 42.85], [3.82, 0.28, 41.18], [5.46, 3.38, 41.18], [3.04, 4.07, 40.46], [0.06, 0.98, 40.46], [2.36, 1.74, 39.78], [0.73, 4.84, 39.79], [3.83, 4.84, 38.24], [5.46, 1.74, 38.25], [3.16, 0.97, 37.57], [6.13, 4.08, 37.57], [2.37, 3.37, 36.85], [0.72, 0.28, 36.85], [3.82, 0.28, 35.18], [5.47, 3.38, 35.18], [3.05, 4.08, 34.47], [0.05, 0.99, 34.47], [2.34, 1.75, 33.83], [0.76, 4.85, 33.83], [3.86, 4.84, 32.22], [5.43, 1.74, 32.22], [3.16, 0.96, 31.58], [6.14, 4.06, 31.58], [2.37, 3.31, 30.93], [0.73, 0.22, 30.93]], "relaxed_positions_A": [[2.25, 4.58, 7.32], [0.85, 1.48, 7.32], [0.07, 5.45, 7.79], [3.03, 2.35, 7.79], [3.94, 0.09, 7.9], [5.35, 3.19, 7.9], [2.27, 3.12, 9.89], [0.83, 0.02, 9.89], [6.18, 3.92, 10.31], [3.11, 0.82, 10.31], [3.94, 4.77, 10.72], [5.35, 1.67, 10.72], [2.27, 1.66, 12.46], [0.83, 4.76, 12.46], [0.0, 2.47, 12.91], [3.1, 5.57, 12.91], [3.92, 3.28, 13.36], [5.37, 0.18, 13.36], [2.27, 0.21, 15.08], [0.83, 3.31, 15.08], [0.0, 1.02, 15.53], [3.1, 4.12, 15.53], [3.92, 1.83, 15.98], [5.37, 4.93, 15.98], [2.27, 4.97, 17.7], [0.83, 1.87, 17.7], [0.0, 5.78, 18.15], [3.1, 2.68, 18.15], [3.92, 0.39, 18.6], [5.37, 3.49, 18.6], [2.27, 3.52, 20.32], [0.83, 0.42, 20.32], [0.0, 4.33, 20.77], [3.1, 1.23, 20.77], [3.92, 5.14, 21.22], [5.37, 2.04, 21.22], [2.27, 2.08, 22.94], [0.83, 5.18, 22.94], [0.0, 2.89, 23.39], [3.1, 5.99, 23.39], [3.92, 3.7, 23.84], [5.37, 0.6, 23.84], [2.27, 0.61, 25.56], [0.83, 3.71, 25.56], [6.19, 1.43, 26.0], [3.1, 4.52, 26.0], [3.92, 2.23, 26.46], [5.37, 5.33, 26.46], [2.3, 5.36, 28.18], [0.8, 2.26, 28.18], [0.02, -0.01, 28.59], [3.08, 3.09, 28.59], [3.96, 0.74, 29.14], [5.34, 3.84, 29.14], [3.85, 0.32, 53.17], [5.44, 3.42, 53.17], [3.1, 4.21, 52.36], [6.19, 1.1, 52.36], [2.37, 1.85, 51.88], [0.73, 4.94, 51.88], [3.86, 5.02, 50.19], [5.43, 1.92, 50.2], [3.14, 1.13, 49.58], [6.15, 4.23, 49.59], [2.36, 3.51, 48.88], [0.74, 0.41, 48.88], [3.82, 0.39, 47.19], [5.47, 3.49, 47.19], [3.04, 4.19, 46.47], [0.06, 1.09, 46.47], [2.36, 1.85, 45.79], [0.73, 4.95, 45.8], [3.83, 4.95, 44.25], [5.46, 1.86, 44.25], [3.16, 1.09, 43.58], [6.13, 4.19, 43.58], [2.37, 3.49, 42.86], [0.72, 0.39, 42.86], [3.82, 0.39, 41.19], [5.47, 3.49, 41.19], [3.04, 4.19, 40.47], [0.06, 1.09, 40.47], [2.36, 1.85, 39.79], [0.73, 4.95, 39.8], [3.83, 4.95, 38.25], [5.46, 1.86, 38.25], [3.16, 1.09, 37.58], [6.13, 4.19, 37.58], [2.37, 3.49, 36.85], [0.72, 0.39, 36.86], [3.83, 0.38, 35.18], [5.47, 3.48, 35.18], [3.04, 4.2, 34.46], [0.06, 1.1, 34.46], [2.35, 1.86, 33.82], [0.75, 4.96, 33.82], [3.86, 4.93, 32.22], [5.43, 1.83, 32.22], [3.16, 1.07, 31.56], [6.13, 4.16, 31.56], [2.34, 3.42, 30.91], [0.76, 0.32, 30.91]], "largest_force_eV_per_A": 0.054}, "notes_on_the_results": {"warnings": ["Alone, the slab of RuAs₂ has states deep in its gap, as a face that isn't fully reconstructed does. Its bare levels, the dipole and the work may therefore be far from a real surface's, and so may the line-up where the crystals hardly bond.", "The joined cell has next to no gap in r²SCAN, so the offsets depend on how the states there are filled."]}, "run_times": ["structure search with the learned potential PET-MAD and D3 (102 atoms): 190 s on 16 vCPUs (AMD EPYC).", "r²SCAN+rVV10 potentials and edges of a bulk crystal in our DFT code, 2 runs (6 to 12 atoms): 9 s each on 16 vCPUs (AMD EPYC).", "HSE06 band edges of a bulk crystal in our DFT code, 2 runs (6 to 12 atoms): 8 to 22 s each on 16 vCPUs (AMD EPYC).", "r²SCAN+rVV10 relaxation of a slab in our DFT code, 3 runs (48 to 102 atoms): 91 to 551 s each on 16 vCPUs (AMD EPYC).", "r²SCAN+rVV10 single point of a slab in our DFT code, 3 runs (48 to 102 atoms): 37 to 342 s each on 16 vCPUs (AMD EPYC)."]}